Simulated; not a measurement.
{"series": "The 180° wall on (10-10), the zigzag inversion boundary IDB*, in AlN alloyed with Ga, in arrangement 1", "what_changes": "the share of its Al that is replaced", "about": "These values are gathered from the members' own records, and the series may have further members that aren't given here. A pair of members is compared in the methods that have both. The methods disagree on it if two put it in opposite orders, each by more than any stated margin, and it's otherwise too close to tell if one is within that margin. Signs are counted likewise. A percentage is null where the mean size is within the margin. Agreement between methods doesn't show that they're right.", "quantities": [{"quantity": "the wall's energy, in mJ/m²", "methods_and_checks": ["Plane-wave PAW DFT at 0 K in the DFT code. The structures are r²SCAN+rVV10's, and the other methods are single points on those, scaled to their own lattices. No directly measured wall energy was found to check these against."], "members": [{"member": "8.3%", "r²SCAN+rVV10": 263.0, "r²SCAN": 251.0, "PBEsol": 258.0, "LDA": 272.0, "HSE06": 253.0}, {"member": "16.7%", "r²SCAN+rVV10": 274.0, "r²SCAN": 261.0, "PBEsol": 266.0, "LDA": 282.0, "HSE06": 262.0}, {"member": "25.0%", "r²SCAN+rVV10": 282.0, "r²SCAN": 269.0, "PBEsol": 273.0, "LDA": 290.0, "HSE06": 269.0}, {"member": "33.3%", "r²SCAN+rVV10": 292.0, "r²SCAN": 278.0, "PBEsol": 281.0, "LDA": 298.0, "HSE06": 277.0}, {"member": "41.7%", "r²SCAN+rVV10": 301.0, "r²SCAN": 287.0, "PBEsol": 289.0, "LDA": 307.0, "HSE06": 285.0}, {"member": "50.0%", "r²SCAN+rVV10": 307.0, "r²SCAN": 292.0, "PBEsol": 292.0, "LDA": 311.0, "HSE06": 289.0}, {"member": "58.3%", "r²SCAN+rVV10": 318.0, "r²SCAN": 302.0, "PBEsol": 301.0, "LDA": 320.0, "HSE06": 298.0}, {"member": "66.7%", "r²SCAN+rVV10": 325.0, "r²SCAN": 309.0, "PBEsol": 307.0, "LDA": 327.0, "HSE06": 304.0}, {"member": "75.0%", "r²SCAN+rVV10": 329.0, "r²SCAN": 313.0, "PBEsol": 310.0, "LDA": 331.0, "HSE06": 308.0}, {"member": "83.3%", "r²SCAN+rVV10": 333.0, "r²SCAN": 317.0, "PBEsol": 312.0, "LDA": 334.0, "HSE06": 311.0}, {"member": "91.7%", "r²SCAN+rVV10": 341.0, "r²SCAN": 324.0, "PBEsol": 318.0, "LDA": 341.0, "HSE06": 317.0}], "agreement": {"margin": 10.0, "all methods": {"on_each_member's_sign": {"agree": 11, "disagree": 0}, "on_each_pair's_order": {"agree": 42, "disagree": 0, "too_close_to_tell": 13}}, "r²SCAN against r²SCAN+rVV10": {"on_each_member's_sign": {"agree": 11, "disagree": 0}, "on_each_pair's_order": {"agree": 44, "disagree": 0, "too_close_to_tell": 11}, "mean_difference": -14.7, "mean_absolute_difference_as_percent_of_the_mean_size": 4.8, "mean_absolute_difference_in_changes_between_members_as_percent_of_their_mean_size": 6.1}, "PBEsol against r²SCAN+rVV10": {"on_each_member's_sign": {"agree": 11, "disagree": 0}, "on_each_pair's_order": {"agree": 42, "disagree": 0, "too_close_to_tell": 13}, "mean_difference": -14.4, "mean_absolute_difference_as_percent_of_the_mean_size": 4.7, "mean_absolute_difference_in_changes_between_members_as_percent_of_their_mean_size": 22.5}, "LDA against r²SCAN+rVV10": {"on_each_member's_sign": {"agree": 11, "disagree": 0}, "on_each_pair's_order": {"agree": 43, "disagree": 0, "too_close_to_tell": 12}, "mean_difference": 4.36, "mean_absolute_difference_as_percent_of_the_mean_size": 1.4, "mean_absolute_difference_in_changes_between_members_as_percent_of_their_mean_size": 12.1}, "HSE06 against r²SCAN+rVV10": {"on_each_member's_sign": {"agree": 11, "disagree": 0}, "on_each_pair's_order": {"agree": 42, "disagree": 0, "too_close_to_tell": 13}, "mean_difference": -17.5, "mean_absolute_difference_as_percent_of_the_mean_size": 5.7, "mean_absolute_difference_in_changes_between_members_as_percent_of_their_mean_size": 17.6}}}, {"quantity": "the mean barrier to one step of the wall, in mJ/m²", "methods_and_checks": ["Plane-wave PAW DFT at 0 K in the DFT code. The structures are r²SCAN+rVV10's, and the other methods are single points on those, scaled to their own lattices. These barriers are for a periodic cell, and none has been checked against a measurement. In AlN eight defects' effects on one changed by 100% of their mean size, on average, in a cell of twice the area. The wall was held flat, so that all the rows of atoms in one plane reverse together. A wall that moves row by row meets lower barriers."], "members": [{"member": "8.3%", "r²SCAN+rVV10": 557.0, "r²SCAN": 556.0, "PBEsol": 511.0, "LDA": 539.0, "HSE06": 552.0}, {"member": "16.7%", "r²SCAN+rVV10": 563.0, "r²SCAN": 562.0, "PBEsol": 517.0, "LDA": 545.0, "HSE06": 558.0}, {"member": "25.0%", "r²SCAN+rVV10": 564.0, "r²SCAN": 563.0, "PBEsol": 519.0, "LDA": 547.0, "HSE06": 560.0}, {"member": "33.3%", "r²SCAN+rVV10": 586.0, "r²SCAN": 585.0, "PBEsol": 539.0, "LDA": 567.0, "HSE06": 583.0}, {"member": "41.7%", "r²SCAN+rVV10": 567.0, "r²SCAN": 566.0, "PBEsol": 524.0, "LDA": 552.0, "HSE06": 565.0}, {"member": "50.0%", "r²SCAN+rVV10": 554.0, "r²SCAN": 552.0, "PBEsol": 515.0, "LDA": 543.0, "HSE06": 553.0}, {"member": "58.3%", "r²SCAN+rVV10": 565.0, "r²SCAN": 563.0, "PBEsol": 525.0, "LDA": 552.0, "HSE06": 564.0}, {"member": "66.7%", "r²SCAN+rVV10": 561.0, "r²SCAN": 559.0, "PBEsol": 522.0, "LDA": 550.0, "HSE06": 561.0}, {"member": "75.0%", "r²SCAN+rVV10": 567.0, "r²SCAN": 565.0, "PBEsol": 529.0, "LDA": 558.0, "HSE06": 568.0}, {"member": "83.3%", "r²SCAN+rVV10": 559.0, "r²SCAN": 557.0, "PBEsol": 525.0, "LDA": 554.0, "HSE06": 560.0}, {"member": "91.7%", "r²SCAN+rVV10": 573.0, "r²SCAN": 571.0, "PBEsol": 538.0, "LDA": 567.0, "HSE06": 575.0}], "agreement": {"margin": 10.0, "all methods": {"on_each_member's_sign": {"agree": 11, "disagree": 0}, "on_each_pair's_order": {"agree": 13, "disagree": 0, "too_close_to_tell": 42}}, "r²SCAN against r²SCAN+rVV10": {"on_each_member's_sign": {"agree": 11, "disagree": 0}, "on_each_pair's_order": {"agree": 17, "disagree": 0, "too_close_to_tell": 38}, "mean_difference": -1.55, "mean_absolute_difference_as_percent_of_the_mean_size": 0.3, "mean_absolute_difference_in_changes_between_members_as_percent_of_their_mean_size": null}, "PBEsol against r²SCAN+rVV10": {"on_each_member's_sign": {"agree": 11, "disagree": 0}, "on_each_pair's_order": {"agree": 13, "disagree": 0, "too_close_to_tell": 42}, "mean_difference": -41.1, "mean_absolute_difference_as_percent_of_the_mean_size": 7.3, "mean_absolute_difference_in_changes_between_members_as_percent_of_their_mean_size": null}, "LDA against r²SCAN+rVV10": {"on_each_member's_sign": {"agree": 11, "disagree": 0}, "on_each_pair's_order": {"agree": 13, "disagree": 0, "too_close_to_tell": 42}, "mean_difference": -12.9, "mean_absolute_difference_as_percent_of_the_mean_size": 2.3, "mean_absolute_difference_in_changes_between_members_as_percent_of_their_mean_size": null}, "HSE06 against r²SCAN+rVV10": {"on_each_member's_sign": {"agree": 11, "disagree": 0}, "on_each_pair's_order": {"agree": 16, "disagree": 0, "too_close_to_tell": 39}, "mean_difference": -1.55, "mean_absolute_difference_as_percent_of_the_mean_size": 0.4, "mean_absolute_difference_in_changes_between_members_as_percent_of_their_mean_size": null}}}]}